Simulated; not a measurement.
{"formula": "KSbSiS4", "space_group": "P2_1/c", "property": "Bader charges", "method": {"name": "r²SCAN+rVV10, with Bader's analysis of the density", "program": "our DFT code", "known_error": "In our tests on over 100 crystals, our DFT code's and VASP's mean charges of an element differed by 0.01 e in the median, and by about 0.3 e at most, in perchlorates, where our DFT code's match a calculation with all the electrons."}, "notes": ["Sites are numbered by element in the order of the structure's list, and are given only where an element's atoms differ by 0.05 e or more.", "A Bader charge is not an oxidation state: in a salt it's usually smaller, and in an alloy it also counts how the atoms share the space.", "Our own script averages the atoms' charges, and gives any maximum of the density on a bond between two like atoms of a non-metal or metalloid to those atoms.", "The values leave out spin–orbit coupling.", "The remaining notes are on the crystal's structure and ground state.", "The gap in r²SCAN+rVV10 is typically 20 to 30% too narrow, by our tests."], "values": {"mean_charges_e": {"K": 0.85, "Sb": 1.32, "Si": 2.7, "S": -1.22}, "charges_of_unlike_sites_e": {"S1": -1.26, "S2": -1.15, "S3": -1.17, "S4": -1.29}, "mean_basin_volumes_Å3": {"K": 21.8, "Sb": 21.9, "Si": 5.6, "S": 32.3}}, "structure": {"cell": {"a": 6.41, "b": 6.835, "c": 17.177, "beta": 108.58}, "sites": [["K", "4e", 0.2031, 0.2392, 0.4631], ["Sb", "4e", 0.2628, 0.1545, 0.2173], ["Si", "4e", 0.3046, 0.7291, 0.8481], ["S", "4e", 0.0837, 0.7224, 0.4157], ["S", "4e", 0.1137, 0.6868, 0.7204], ["S", "4e", 0.4933, 0.0163, 0.1348], ["S", "4e", 0.492, 0.5158, 0.1231]], "relaxed_in": "r²SCAN+rVV10", "starting_structure": "a guess, made by putting other elements into another crystal's structure, and relaxing or resizing it with learned potentials"}, "ground_state": {"method": "r²SCAN+rVV10", "program": "our DFT code", "energy_above_hull_meV_per_atom": 0, "magnetic_order": "none"}, "run_times": {"this_property": ["Our DFT code, r²SCAN+rVV10 single point with Bader charges (28 atoms, 60 k-points): 36 s on 16 vCPUs (Intel Xeon)."]}}